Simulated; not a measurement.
{"material": "F-43m AlSb(110) on C2/c Nb₂O₅(100)", "family": "junctions of semiconductors and insulators", "design": {"substrate": "Nb2O5", "film": "AlSb", "fit": 1}, "method": "One abrupt interface between two stoichiometric slabs in vacuum, at 0 K, with the film strained to the substrate. Indices are on the axes of each space group's standard setting. Each crystal was relaxed beforehand in r²SCAN+rVV10 in VASP. The learned potential PET-MAD ranked its faces and endings, and with D3 chose the arrangement, and but for magnetic metals and some other magnets set the film's thinning and inner displacements and each slab's far face, which DFT holds as they are. r²SCAN+rVV10 in our DFT code (PAW, 480 eV, dipole correction) relaxed up to 6 Å on each side of the interface, and the same atoms of each slab alone, for up to three pairs of endings. The values are those of the pair with the highest work of separation less the cost of its two cuts, which is the potential's less what the bare slabs gain in DFT. Band edges are those of the unstrained bulk crystals in HSE06, plus any spin–orbit shift from r²SCAN in VASP, lined up by the atoms' potentials in each slab's middle, and followed to the interface along any field there.", "check_against_measurements": {"summary": "The valence offsets were compared with published measurements on 103 pairs, whatever face was measured, and the conduction offsets on 40, many of them derived from measured gaps. They were 0.91 and 0.93 eV off (root mean square). Half of the valence offsets were within 0.38 eV, but 19 missed by over 1 eV, and the worst by 3.9 eV. Sorted afterwards, those with a face that is said to be made neutral by a partly filled plane, or with a warning of a field, did no better than predicting no change, and those with a gap of over 6 eV were about 1.2 eV off. The work and the dipole are unchecked. About a fifth of the library was added after this comparison: most of its magnets, ordered alloys and semimetals, every crystal of over 24 atoms, and those with Pr, Nd or a noble gas.", "properties": {"valence offset": {"bar": "missed, with a mean error in a change of 0.92 eV, against a bar of 0.35 and 1.76 for predicting no change", "least_change_taken_as_resolved": "0.95 eV"}, "conduction offset": {"bar": "missed, with a mean error in a change of 0.70 eV, against a bar of 0.35 and 1.42 for predicting no change", "least_change_taken_as_resolved": "0.95 eV"}}}, "known_limit": "Our DFT code often warns that a k-mesh, which is shifted off Γ, lacks the crystal's symmetry. For 107 bulk crystals with that warning, the HSE06 gaps were within 0.1 eV of VASP's. Its effect on the slabs is untested.", "warnings": ["Nothing tests how far the two crystals would react in time, or whether this interface could be grown. Other faces, endings or oxygen contents can give very different values."], "caution": "Some of these results are doubtful; see the notes after them.", "substrate": {"formula": "Nb2O5", "space_group": "C2/c", "lattice_lengths_A": [12.77, 4.868, 5.545], "face": "(100)", "cells_in_the_ending": 1, "outer_planes_before_relaxing": "O₂, Nb₂ at 0.8 Å, O₂ at 1.2 Å, O₂ at 2.5 Å", "on_the_relaxed_bare_face": "each element's outermost atom lies at a depth of 0.0 Å for O and 0.8 Å for Nb", "hse06_gap_eV": 4.11, "r2scan_rvv10_gap_without_spin_orbit_coupling_eV": 3.09, "spin_orbit_coupling_included": true, "bare_ionisation_energy_eV": 8.85, "bare_electron_affinity_eV": 4.74}, "film": {"formula": "AlSb", "space_group": "F-43m", "lattice_lengths_A": [6.165, 6.165, 6.165], "face": "(110)", "cells_in_the_ending": 1, "outer_planes_before_relaxing": "AlSb, AlSb at 2.2 Å", "on_the_relaxed_bare_face": "each element's outermost atom lies at a depth of 0.0 Å for Sb and 0.8 Å for Al", "note": "The lattice lengths are the unstrained crystal's, and the bare levels the strained film's.", "hse06_gap_eV": 1.55, "r2scan_rvv10_gap_without_spin_orbit_coupling_eV": 1.45, "spin_orbit_coupling_included": true, "bare_ionisation_energy_eV": 5.08, "bare_electron_affinity_eV": 3.53}, "fit": "4 cells of AlSb(110) on 4 of Nb₂O₅(100), with [1-1-2] along [011], in 108.0 Å² and 256 atoms; the film is strained by +3.4% and −2.9% in the plane and −0.2% along its normal", "values": {"valence_offset_eV": 3.39, "conduction_offset_eV": 0.83, "work_of_separation_J_per_m2": 0.65, "shortest_distance_across_A": 1.81, "interface_dipole_eV": -0.38, "alignment": "staggered (type II), with the lower conduction edge in Nb₂O₅ and the higher valence edge in AlSb"}, "standard_errors": {}, "definitions": {"valence_offset_eV": "The film's valence edge less the substrate's.", "conduction_offset_eV": "The film's conduction edge less the substrate's.", "work_of_separation_J_per_m2": "The energy to part the interface into two relaxed slabs, with the film still strained.", "shortest_distance_across_A": "The shortest distance between an atom of the substrate and one of the film.", "interface_dipole_eV": "How far joining raises the film's levels against the substrate's, from where a common vacuum level puts them."}, "search": ["the learned potential PET-MAD, with D3's dispersion, relaxed 32 placings, and has a work of separation of 0.82 J/m² for this one", "Nb₂O₅ ends, before relaxing and in one cell of its face, in O₂, Nb₂ at 0.8 Å, O₂ at 1.2 Å, O₂ at 2.5 Å", "AlSb ends, before relaxing and in one cell of its face, in AlSb, AlSb at 2.2 Å"], "other_endings": [], "bonding": "shortest distance across 1.81 Å (Al–O, the film's atom first); contacts within 1.17 times their covalent radii and 0.7 Å of both atoms' shortest: Al–O 5.6 per nm² at 1.81–1.84 Å, Sb–O 0.9 per nm² at 2.15 Å, Sb–Nb 2.8 per nm² at 2.81–3.32 Å", "structure": {"cell_A": [[4.868, 5.545, 0.0], [-9.736, 11.089, 0.0], [0.0, 0.0, 56.0]], "symbols": "O O Nb Nb O O O O O O Nb Nb O O O O Nb Nb O O O O O O Nb Nb O O O O Nb Nb O O O O O O Nb Nb O O O O Nb Nb O O O O O O Nb Nb O O O O Nb Nb O O O O O O Nb Nb O O O O Nb Nb O O O O O O Nb Nb O O O O Nb Nb O O O O O O Nb Nb O O O O Nb Nb O O O O O O Nb Nb O O O O Nb Nb O O O O O O Nb Nb O O O O Nb Nb O O O O O O Nb Nb O O O O Nb Nb O O O O O O Nb Nb O O O O Nb Nb O O O O O O Nb Nb O O Al Sb Al Sb Al Sb Al Sb Al Sb Al Sb Al Sb Al Sb Al Sb Al Sb Al Sb Al Sb Al Sb Al Sb Al Sb Al Sb Al Sb Al Sb Al Sb Al Sb Al Sb Al Sb Al Sb Al Sb Al Sb Al Sb Al Sb Al Sb Al Sb Al Sb Al Sb Al Sb Al Sb Al Sb Al Sb Al Sb Al Sb Al Sb Al Sb Al Sb Al Sb Al Sb Al Sb Al Sb", "substrate_atoms": 168, "positions_from_the_learned_potential_A": [[-4.73, 10.67, 7.4], [-0.14, 7.89, 7.4], [-3.79, 9.08, 8.2], [-1.09, 6.31, 8.2], [-2.54, 7.67, 8.18], [-2.33, 10.44, 8.18], [-0.51, 6.41, 9.99], [-4.36, 9.19, 9.99], [-2.15, 8.32, 11.33], [-2.72, 11.09, 11.33], [-1.18, 6.86, 11.73], [-3.68, 9.64, 11.73], [-0.35, 10.52, 12.53], [-4.52, 7.74, 12.53], [-2.08, 6.69, 13.63], [-2.79, 9.46, 13.63], [-1.26, 10.35, 14.44], [-3.61, 7.58, 14.44], [-0.28, 8.89, 14.82], [-4.59, 6.12, 14.82], [-2.92, 8.04, 16.16], [-1.95, 10.82, 16.16], [-4.59, 9.97, 17.5], [-0.28, 7.2, 17.5], [-3.61, 8.51, 17.89], [-1.26, 5.74, 17.89], [-2.79, 6.63, 18.7], [-2.08, 9.4, 18.7], [-4.5, 8.34, 19.82], [-0.35, 5.57, 19.83], [-3.67, 6.44, 20.53], [-1.22, 9.21, 20.53], [-2.7, 10.54, 21.03], [-2.14, 7.76, 21.03], [-0.35, 9.64, 22.3], [-4.4, 6.94, 22.34], [-2.23, 5.91, 23.96], [-2.56, 8.72, 23.84], [-1.05, 9.89, 23.95], [-3.66, 7.17, 23.98], [-0.36, 8.19, 24.99], [-4.59, 11.06, 24.77], [-4.73, 16.21, 7.4], [-5.01, 7.89, 7.4], [-3.79, 14.63, 8.2], [-1.09, 11.86, 8.2], [-2.54, 13.21, 8.18], [-7.2, 10.44, 8.18], [-5.38, 6.41, 9.99], [-4.36, 14.73, 9.99], [-7.02, 8.32, 11.33], [-7.58, 11.09, 11.33], [-1.18, 12.41, 11.73], [-3.68, 15.18, 11.73], [-5.22, 10.52, 12.53], [-4.52, 13.29, 12.53], [-2.08, 12.23, 13.63], [-7.65, 9.46, 13.63], [-6.13, 10.35, 14.44], [-3.61, 13.12, 14.44], [-5.14, 8.89, 14.82], [-4.59, 11.66, 14.82], [-2.92, 13.59, 16.16], [-6.82, 10.82, 16.16], [-4.59, 15.52, 17.5], [-5.14, 7.2, 17.5], [-3.61, 14.06, 17.89], [-1.26, 11.28, 17.89], [-2.79, 12.18, 18.7], [-6.95, 9.4, 18.7], [-4.54, 13.9, 19.85], [-0.34, 11.11, 19.81], [-3.66, 12.01, 20.6], [-6.04, 9.23, 20.59], [-7.61, 10.52, 21.02], [-2.13, 13.31, 20.99], [-5.39, 9.64, 22.37], [-4.28, 12.54, 22.4], [-2.06, 11.46, 23.69], [-7.47, 8.67, 24.17], [-6.05, 9.94, 24.11], [-3.57, 12.53, 24.12], [-4.84, 8.34, 25.07], [-9.58, 11.16, 24.99], [0.14, 5.12, 7.4], [-5.01, 13.44, 7.4], [1.08, 3.54, 8.2], [-5.95, 11.86, 8.2], [-7.41, 13.21, 8.18], [2.54, 4.9, 8.18], [-5.38, 11.96, 9.99], [0.51, 3.64, 9.99], [-7.02, 13.87, 11.33], [2.15, 5.55, 11.33], [-6.05, 12.41, 11.73], [1.18, 4.09, 11.73], [-5.22, 16.06, 12.53], [0.35, 2.2, 12.53], [-6.95, 12.23, 13.63], [2.08, 3.91, 13.63], [3.61, 4.81, 14.44], [1.26, 2.03, 14.44], [-5.14, 14.43, 14.82], [0.28, 0.57, 14.82], [1.95, 2.5, 16.16], [2.92, 5.27, 16.16], [0.28, 4.43, 17.5], [-5.14, 12.75, 17.5], [1.26, 2.97, 17.89], [-6.13, 11.28, 17.89], [-7.65, 12.18, 18.7], [2.79, 3.86, 18.7], [0.34, 2.8, 19.81], [-5.22, 11.13, 19.84], [-8.53, 11.97, 20.51], [-6.08, 14.77, 20.6], [2.15, 4.99, 21.04], [-7.04, 13.32, 21.05], [-5.48, 15.22, 22.52], [0.37, 1.38, 22.28], [-7.13, 11.47, 23.68], [2.11, 3.17, 23.91], [-6.04, 15.26, 24.26], [1.15, 1.52, 23.9], [-5.16, 13.75, 25.16], [0.13, 5.39, 24.86], [0.14, 10.67, 7.4], [-0.14, 2.35, 7.4], [1.08, 9.08, 8.2], [3.78, 6.31, 8.2], [2.33, 7.67, 8.18], [-2.33, 4.9, 8.18], [-0.51, 0.87, 9.99], [0.51, 9.19, 9.99], [-2.15, 2.78, 11.33], [-2.72, 5.55, 11.33], [3.68, 6.86, 11.73], [1.18, 9.64, 11.73], [-0.35, 4.97, 12.53], [0.35, 7.74, 12.53], [2.79, 6.69, 13.63], [-2.79, 3.91, 13.63], [-1.26, 4.81, 14.44], [1.26, 7.58, 14.44], [-0.28, 3.34, 14.82], [0.28, 6.12, 14.82], [1.95, 8.04, 16.16], [-1.95, 5.27, 16.16], [0.28, 9.97, 17.5], [-0.28, 1.66, 17.5], [1.26, 8.51, 17.89], [3.61, 5.74, 17.89], [2.08, 6.63, 18.7], [-2.08, 3.86, 18.7], [0.34, 8.33, 19.81], [4.5, 5.56, 19.83], [1.2, 6.45, 20.56], [-1.21, 3.67, 20.54], [-2.71, 5.0, 21.02], [2.69, 7.77, 21.02], [-0.55, 4.08, 22.37], [0.53, 6.86, 22.4], [2.66, 6.03, 24.56], [2.14, 8.64, 24.14], [-1.22, 4.27, 24.05], [0.97, 7.0, 24.17], [-0.31, 2.6, 25.0], [-4.51, 5.46, 24.95], [0.58, 10.25, 47.79], [-0.03, 7.83, 48.6], [-1.37, 7.65, 46.28], [-3.49, 9.32, 46.16], [-3.84, 4.86, 44.0], [0.11, 7.92, 44.04], [-1.39, 7.63, 41.84], [-3.51, 9.31, 41.84], [-3.82, 4.86, 39.67], [0.14, 7.93, 39.67], [-1.39, 7.63, 37.49], [-3.51, 9.31, 37.49], [-3.82, 4.86, 35.32], [0.14, 7.93, 35.32], [-1.39, 7.63, 33.14], [-3.51, 9.31, 33.14], [-3.69, 4.86, 30.88], [0.19, 7.94, 30.95], [-1.41, 7.64, 28.83], [-3.59, 9.15, 28.86], [-4.51, 5.23, 26.77], [0.46, 8.15, 27.01], [1.8, 6.09, 47.79], [1.19, 3.68, 48.6], [-0.15, 3.49, 46.28], [-2.28, 5.16, 46.16], [2.24, 6.25, 44.0], [1.33, 3.77, 44.04], [-0.17, 3.47, 41.84], [-2.29, 5.15, 41.84], [2.26, 6.25, 39.67], [1.36, 3.77, 39.67], [-0.17, 3.47, 37.49], [-2.29, 5.15, 37.49], [2.26, 6.25, 35.32], [1.36, 3.77, 35.32], [-0.17, 3.47, 33.14], [-2.29, 5.15, 33.14], [2.3, 6.27, 30.87], [1.29, 3.81, 30.95], [-0.04, 3.55, 28.62], [-2.31, 5.2, 28.56], [3.81, 6.72, 25.78], [2.09, 4.15, 27.12], [-6.72, 13.02, 47.79], [-7.33, 10.61, 48.6], [-8.67, 10.42, 46.28], [3.81, 6.55, 46.16], [-6.27, 13.18, 44.0], [-7.19, 10.7, 44.04], [-8.69, 10.41, 41.84], [3.79, 6.54, 41.84], [-6.26, 13.18, 39.67], [-7.16, 10.7, 39.67], [-8.69, 10.41, 37.49], [3.79, 6.54, 37.49], [-6.26, 13.18, 35.32], [-7.16, 10.7, 35.32], [-8.69, 10.41, 33.14], [3.79, 6.54, 33.14], [-6.32, 13.25, 31.03], [-7.11, 10.74, 31.05], [-8.52, 10.45, 28.82], [3.88, 6.49, 28.5], [-5.92, 13.23, 26.78], [-6.87, 10.78, 26.84], [-5.51, 8.86, 47.79], [-1.25, 11.99, 48.6], [-2.58, 11.8, 46.28], [-4.71, 13.48, 46.16], [-5.06, 9.02, 44.0], [-1.1, 12.08, 44.04], [-2.61, 11.79, 41.84], [-4.73, 13.47, 41.84], [-5.04, 9.02, 39.67], [-1.08, 12.08, 39.67], [-2.61, 11.79, 37.49], [-4.73, 13.47, 37.49], [-5.04, 9.02, 35.32], [-1.08, 12.08, 35.32], [-2.61, 11.79, 33.14], [-4.73, 13.47, 33.14], [-5.09, 8.95, 31.02], [-1.0, 11.98, 31.08], [-2.82, 11.65, 29.22], [-4.63, 13.57, 29.06], [-5.29, 8.61, 26.83], [-1.93, 12.04, 26.88]], "relaxed_positions_A": [[-4.73, 10.67, 7.4], [-0.14, 7.89, 7.4], [-3.79, 9.08, 8.2], [-1.09, 6.31, 8.2], [-2.54, 7.67, 8.18], [-2.33, 10.44, 8.18], [-0.51, 6.41, 9.99], [-4.36, 9.19, 9.99], [-2.15, 8.32, 11.33], [-2.72, 11.09, 11.33], [-1.18, 6.86, 11.73], [-3.68, 9.64, 11.73], [-0.35, 10.52, 12.53], [-4.52, 7.74, 12.53], [-2.08, 6.69, 13.63], [-2.79, 9.46, 13.63], [-1.26, 10.35, 14.44], [-3.61, 7.58, 14.44], [-0.28, 8.89, 14.82], [-4.59, 6.12, 14.82], [-2.92, 8.04, 16.16], [-1.95, 10.82, 16.16], [-4.59, 9.97, 17.5], [-0.28, 7.2, 17.5], [-3.61, 8.51, 17.89], [-1.26, 5.74, 17.89], [-2.79, 6.63, 18.7], [-2.08, 9.4, 18.7], [-4.5, 8.35, 19.79], [-0.36, 5.58, 19.8], [-3.68, 6.49, 20.57], [-1.2, 9.26, 20.56], [-2.68, 10.59, 21.0], [-2.17, 7.8, 21.03], [-0.31, 9.64, 22.29], [-4.39, 6.92, 22.36], [-2.2, 5.95, 23.98], [-2.5, 8.74, 23.81], [-0.99, 9.9, 23.97], [-3.61, 7.21, 24.0], [-0.33, 8.23, 25.07], [-4.56, 11.07, 24.79], [-4.73, 16.21, 7.4], [-5.01, 7.89, 7.4], [-3.79, 14.63, 8.2], [-1.09, 11.86, 8.2], [-2.54, 13.21, 8.18], [-7.2, 10.44, 8.18], [-5.38, 6.41, 9.99], [-4.36, 14.73, 9.99], [-7.02, 8.32, 11.33], [-7.58, 11.09, 11.33], [-1.18, 12.41, 11.73], [-3.68, 15.18, 11.73], [-5.22, 10.52, 12.53], [-4.52, 13.29, 12.53], [-2.08, 12.23, 13.63], [-7.65, 9.46, 13.63], [-6.13, 10.35, 14.44], [-3.61, 13.12, 14.44], [-5.14, 8.89, 14.82], [-4.59, 11.66, 14.82], [-2.92, 13.59, 16.16], [-6.82, 10.82, 16.16], [-4.59, 15.52, 17.5], [-5.14, 7.2, 17.5], [-3.61, 14.06, 17.89], [-1.26, 11.28, 17.89], [-2.79, 12.18, 18.7], [-6.95, 9.4, 18.7], [-4.52, 13.91, 19.85], [-0.34, 11.12, 19.79], [-3.69, 12.06, 20.59], [-6.04, 9.25, 20.61], [-7.59, 10.55, 21.0], [-2.13, 13.33, 21.0], [-5.35, 9.66, 22.35], [-4.26, 12.51, 22.4], [-2.02, 11.45, 23.7], [-7.37, 8.63, 24.2], [-6.03, 9.99, 24.1], [-3.52, 12.53, 24.12], [-4.74, 8.37, 25.12], [-9.6, 11.16, 25.03], [0.14, 5.12, 7.4], [-5.01, 13.44, 7.4], [1.08, 3.54, 8.2], [-5.95, 11.86, 8.2], [-7.41, 13.21, 8.18], [2.54, 4.9, 8.18], [-5.38, 11.96, 9.99], [0.51, 3.64, 9.99], [-7.02, 13.87, 11.33], [2.15, 5.55, 11.33], [-6.05, 12.41, 11.73], [1.18, 4.09, 11.73], [-5.22, 16.06, 12.53], [0.35, 2.2, 12.53], [-6.95, 12.23, 13.63], [2.08, 3.91, 13.63], [3.61, 4.81, 14.44], [1.26, 2.03, 14.44], [-5.14, 14.43, 14.82], [0.28, 0.57, 14.82], [1.95, 2.5, 16.16], [2.92, 5.27, 16.16], [0.28, 4.43, 17.5], [-5.14, 12.75, 17.5], [1.26, 2.97, 17.89], [-6.13, 11.28, 17.89], [-7.65, 12.18, 18.7], [2.79, 3.86, 18.7], [0.33, 2.8, 19.79], [-5.22, 11.13, 19.81], [-8.54, 12.01, 20.54], [-6.04, 14.82, 20.76], [2.15, 5.02, 21.0], [-7.06, 13.33, 21.03], [-5.57, 15.21, 22.57], [0.32, 1.33, 22.25], [-7.17, 11.44, 23.67], [2.11, 3.09, 23.76], [-6.08, 15.2, 24.5], [1.11, 1.55, 23.89], [-5.04, 13.69, 25.2], [0.12, 5.43, 24.92], [0.14, 10.67, 7.4], [-0.14, 2.35, 7.4], [1.08, 9.08, 8.2], [3.78, 6.31, 8.2], [2.33, 7.67, 8.18], [-2.33, 4.9, 8.18], [-0.51, 0.87, 9.99], [0.51, 9.19, 9.99], [-2.15, 2.78, 11.33], [-2.72, 5.55, 11.33], [3.68, 6.86, 11.73], [1.18, 9.64, 11.73], [-0.35, 4.97, 12.53], [0.35, 7.74, 12.53], [2.79, 6.69, 13.63], [-2.79, 3.91, 13.63], [-1.26, 4.81, 14.44], [1.26, 7.58, 14.44], [-0.28, 3.34, 14.82], [0.28, 6.12, 14.82], [1.95, 8.04, 16.16], [-1.95, 5.27, 16.16], [0.28, 9.97, 17.5], [-0.28, 1.66, 17.5], [1.26, 8.51, 17.89], [3.61, 5.74, 17.89], [2.08, 6.63, 18.7], [-2.08, 3.86, 18.7], [0.34, 8.34, 19.78], [4.51, 5.55, 19.81], [1.18, 6.49, 20.58], [-1.2, 3.7, 20.57], [-2.69, 5.04, 21.0], [2.66, 7.8, 21.01], [-0.55, 4.07, 22.38], [0.51, 6.83, 22.4], [2.65, 6.14, 24.54], [2.11, 8.72, 24.13], [-1.23, 4.27, 24.07], [0.96, 6.99, 24.19], [-0.32, 2.61, 25.01], [-4.48, 5.48, 24.99], [0.7, 10.4, 47.8], [0.09, 7.98, 48.61], [-1.24, 7.79, 46.29], [-3.37, 9.47, 46.16], [-3.72, 5.01, 44.0], [0.24, 8.07, 44.04], [-1.27, 7.78, 41.85], [-3.39, 9.46, 41.85], [-3.7, 5.01, 39.67], [0.26, 8.07, 39.67], [-1.27, 7.78, 37.5], [-3.39, 9.46, 37.5], [-3.7, 5.01, 35.32], [0.26, 8.07, 35.32], [-1.27, 7.78, 33.15], [-3.39, 9.46, 33.15], [-3.58, 4.99, 30.88], [0.34, 8.06, 30.98], [-1.28, 7.77, 28.89], [-3.48, 9.26, 28.86], [-4.38, 5.24, 26.79], [0.59, 8.17, 27.02], [1.92, 6.24, 47.8], [1.31, 3.82, 48.61], [-0.03, 3.63, 46.29], [-2.15, 5.31, 46.16], [2.37, 6.4, 44.0], [1.45, 3.91, 44.04], [-0.05, 3.62, 41.85], [-2.17, 5.3, 41.85], [2.38, 6.4, 39.67], [1.48, 3.92, 39.67], [-0.05, 3.62, 37.5], [-2.17, 5.3, 37.5], [2.38, 6.4, 35.32], [1.48, 3.92, 35.32], [-0.05, 3.62, 33.15], [-2.17, 5.3, 33.15], [2.49, 6.44, 30.84], [1.44, 4.0, 30.95], [0.13, 3.73, 28.63], [-2.18, 5.33, 28.55], [3.8, 6.72, 25.82], [2.19, 4.08, 26.9], [-6.6, 13.17, 47.8], [-7.21, 10.76, 48.61], [-8.55, 10.57, 46.29], [3.93, 6.69, 46.16], [-6.15, 13.33, 44.0], [-7.07, 10.84, 44.04], [-8.57, 10.55, 41.85], [3.91, 6.69, 41.85], [-6.14, 13.33, 39.67], [-7.04, 10.85, 39.67], [-8.57, 10.55, 37.5], [3.91, 6.69, 37.5], [-6.14, 13.33, 35.32], [-7.04, 10.85, 35.32], [-8.57, 10.55, 33.15], [3.91, 6.69, 33.15], [-6.23, 13.38, 31.05], [-7.01, 10.86, 31.04], [-8.48, 10.57, 28.87], [4.08, 6.78, 28.54], [-5.79, 13.16, 26.8], [-6.82, 10.76, 26.87], [-5.38, 9.01, 47.8], [-1.13, 12.14, 48.61], [-2.46, 11.95, 46.29], [-4.59, 13.63, 46.16], [-4.93, 9.17, 44.0], [-0.98, 12.23, 44.04], [-2.48, 11.94, 41.85], [-4.6, 13.62, 41.85], [-4.92, 9.17, 39.67], [-0.95, 12.23, 39.67], [-2.48, 11.94, 37.5], [-4.6, 13.62, 37.5], [-4.92, 9.17, 35.32], [-0.95, 12.23, 35.32], [-2.48, 11.94, 33.15], [-4.6, 13.62, 33.15], [-4.98, 9.08, 31.03], [-0.89, 12.11, 31.08], [-2.74, 11.77, 29.25], [-4.56, 13.67, 29.06], [-5.17, 8.69, 26.85], [-1.8, 12.09, 26.92]], "largest_force_eV_per_A": 0.057}, "notes_on_the_results": {"warnings": ["The slab of Nb₂O₅ carries a field, by which its levels are put 0.15 eV lower at the interface than in its middle. The values are less sure for that.", "Alone, the slab of Nb₂O₅ has states deep in its gap, as a face that isn't fully reconstructed does. Its bare levels, the dipole and the work may therefore be far from a real surface's, and so may the line-up where the crystals hardly bond.", "The joined cell has next to no gap in r²SCAN, so the offsets depend on how the states there are filled.", "The joined cell has rearranged, moving an atom of Al in AlSb by 1.7 Å, and another search could end elsewhere."]}, "run_times": ["structure search with the learned potential PET-MAD and D3 (256 atoms): 479 s on 16 vCPUs (Intel Xeon).", "r²SCAN+rVV10 potentials and edges of a bulk crystal in our DFT code, 2 runs (2 to 14 atoms): 8 s each on 16 vCPUs (AMD EPYC, Intel Xeon).", "HSE06 band edges of a bulk crystal in our DFT code, 2 runs (2 to 14 atoms): 15 to 19 s each on 16 vCPUs (AMD EPYC, Intel Xeon).", "r²SCAN+rVV10 relaxation of a slab in our DFT code, 3 runs (88 to 256 atoms): 111 to 1,900 s each on 16 vCPUs (AMD EPYC, Intel Xeon).", "r²SCAN+rVV10 single point of a slab in our DFT code, 3 runs (88 to 256 atoms): 92 to 563 s each on 16 vCPUs (AMD EPYC)."]}